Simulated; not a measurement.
{"material": "Fd-3m NdMg₂(100) on Cmcm SnSe(010)", "family": "metals on semiconductors and insulators", "design": {"substrate": "SnSe Cmcm", "film": "NdMg2", "fit": 1}, "method": "One abrupt interface between two stoichiometric slabs in vacuum, at 0 K, with the film strained to the substrate. Indices are on the axes of each space group's standard setting. Each crystal was relaxed beforehand in r²SCAN+rVV10 in VASP. The learned potential PET-MAD ranked its faces and endings, and with D3 chose the arrangement, and but for magnetic metals and some other magnets set the film's thinning and inner displacements and each slab's far face, which DFT holds as they are. r²SCAN+rVV10 in our DFT code (PAW, 480 eV, dipole correction) relaxed up to 6 Å on each side of the interface, and the same atoms of each slab alone, for up to three pairs of endings. The values are those of the pair with the highest work of separation less the cost of its two cuts, which is the potential's less what the bare slabs gain in DFT. Band edges are those of the unstrained bulk crystals in HSE06, plus any spin–orbit shift from r²SCAN in VASP, lined up by the atoms' potentials in each slab's middle, and followed to the interface along any field there.", "check_against_measurements": {"summary": "The barriers were compared with published measurements on 249 pairs, whatever face was measured and with a pair's two barriers related by its measured gap, and were 0.45 eV off for electrons and 0.53 for holes (root mean square), with the largest misses on wide gaps. Their differences between two substrates under one metal beat predicting none, though for electrons only narrowly without the gaps of over 5 eV, but those between two metals on one substrate didn't: they were 0.44 eV off against 0.38, though 70% of those measured at 0.2 eV or more had the right sign. The works were compared with those of 62 pairs, mostly from liquid drops on ceramics or glass and then raised by 28% (the median by which the solid metals' calculated surface energies exceed their liquids' measured surface tensions), and were 0.76 J/m² too high on average, most of all on nitrides, SiC and diamond, and their differences were worse than predicting none (1.04 against 0.54 J/m²). The dipole is unchecked. Where two metals' barriers were calculated to differ by 0.65 eV or more, the measured difference was typically a third of that, so a ranking of metals is the calculation's, and may not hold in real contacts. The 25 electron barriers that were calculated at 0.6 eV or less, with 1.5 eV or more for holes, were 0.5 eV too low on average. About a fifth of the library was added after this comparison: most of its magnets, ordered alloys and semimetals, every crystal of over 24 atoms, and those with Pr, Nd or a noble gas. Eleven electron barriers with those metals, seven of them Cr's, were then 0.77 eV off, or 0.43 without Cr on BN, which was 2.2 eV too low. Three more were stopped unfinished.", "properties": {"electron barrier": {"bar": "missed, with an error in a change of substrate of 0.63 eV, against a bar of 0.40 and 1.31 for predicting no change", "least_change_taken_as_resolved": "0.65 eV"}, "hole barrier": {"bar": "missed, with an error in a change of substrate of 0.80 eV, against a bar of 0.40 and 1.71 for predicting no change", "least_change_taken_as_resolved": "0.8 eV"}}, "failed": {"a barrier's change between two metals on one substrate": "an error of 0.44 eV, against a bar of 0.40 and 0.38 for predicting no change", "work of separation": "an error in a change of 1.04 J/m², against a bar of 0.45 and 0.54 for predicting no change"}}, "known_limit": "Against measurements of liquid metals on crystals with a gap, this method's works of separation did worse than predicting no change. They are those of ideal, clean faces, and can be many times the measured ones, above all on diamond, SiC and nitrides. Our DFT code often warns that a k-mesh, which is shifted off Γ, lacks the crystal's symmetry. For 107 bulk crystals with that warning, the HSE06 gaps were within 0.1 eV of VASP's. Its effect on the slabs is untested.", "warnings": ["The 4f electrons of Nd are held in the core, as for a trivalent atom, by pslibrary's PAW files with an added f projector that was set by agreement with VASP.", "Nothing tests how far the two crystals would react in time, or whether this interface could be grown. Other faces, endings or oxygen contents can give very different values."], "caution": "Some of these results are doubtful; see the notes after them.", "substrate": {"formula": "SnSe", "space_group": "Cmcm", "lattice_lengths_A": [4.255, 11.738, 4.228], "face": "(010)", "cells_in_the_ending": 1, "outer_planes_before_relaxing": "SnSe, SnSe at 2.8 Å", "on_the_relaxed_bare_face": "each element's outermost atom lies at a depth of 0.0 Å for Sn and 0.3 Å for Se", "hse06_gap_eV": 0.49, "r2scan_rvv10_gap_without_spin_orbit_coupling_eV": 0.32, "spin_orbit_coupling_included": true, "bare_ionisation_energy_eV": 4.44, "bare_electron_affinity_eV": 3.95}, "film": {"formula": "NdMg2", "space_group": "Fd-3m", "lattice_lengths_A": [8.653, 8.653, 8.653], "face": "(100)", "cells_in_the_ending": 1, "outer_planes_before_relaxing": "Nd, Mg₂ at 1.1 Å, Nd at 2.2 Å", "on_the_relaxed_bare_face": "each element's outermost atom lies at a depth of 0.0 Å for Nd and 0.7 Å for Mg", "note": "The lattice lengths are the unstrained crystal's, and the bare levels the strained film's.", "bare_work_function_eV": 3.07}, "fit": "1 cell of NdMg₂(100) on 2 of SnSe(010), with [01-1] along [101], in 36.0 Å² and 50 atoms; the film is strained by −1.7% and −2.3% in the plane and +1.4% along its normal", "values": {"electron_barrier_eV": -0.14, "hole_barrier_eV": 0.63, "work_of_separation_J_per_m2": 1.27, "shortest_distance_across_A": 3.03, "interface_dipole_eV": -0.75}, "standard_errors": {"work_of_separation_J_per_m2": 0.03, "electron_barrier_eV": 0.21, "hole_barrier_eV": 0.21, "interface_dipole_eV": 0.2, "shortest_distance_across_A": 0.23}, "definitions": {"electron_barrier_eV": "The substrate's conduction edge less the Fermi level.", "hole_barrier_eV": "The Fermi level less the substrate's valence edge.", "work_of_separation_J_per_m2": "The energy to part the interface into two relaxed slabs, with the film still strained.", "shortest_distance_across_A": "The shortest distance between an atom of the substrate and one of the film.", "interface_dipole_eV": "How far joining raises the film's levels against the substrate's, from where a common vacuum level puts them.", "standard_errors": "Rough allowances for tied endings, a field in a slab, charge in r²SCAN's bands or a semimetal's gap on the k-mesh. They aren't statistical, and leave out the method's own error."}, "search": ["the learned potential PET-MAD, with D3's dispersion, relaxed 30 placings of 3 pairs of endings, and has a work of separation of 1.27 J/m² for this one", "SnSe ends, before relaxing and in one cell of its face, in SnSe, SnSe at 2.8 Å", "NdMg₂ ends, before relaxing and in one cell of its face, in Nd, Mg₂ at 1.1 Å, Nd at 2.2 Å", "the potential has no spin, and was given La in place of Nd"], "other_endings": ["in the same DFT with NdMg₂ ending in Mg, Nd at 1.1 Å, Mg₂ at 2.2 Å (the cut goes through a plane of Mg₂, and leaves it partly filled, with Mg), which ranks 0.03 J/m² behind: electron barrier −0.03 eV, hole barrier 0.52 eV, dipole −0.67 eV and work of separation 1.32 J/m², with a bare work function of 3.26 eV for NdMg₂ and Mg–Se nearest across (its joined cell's furthest atom, of Sn, moved 1.97 Å; less sure, for charge in r²SCAN's own bands, a negative barrier, a rearranged joined cell and the start of a reaction or of mixing)", "in the same DFT with NdMg₂ ending in Mg₂, Nd at 1.1 Å, Mg₂ at 2.2 Å, which ranks 0.36 J/m² behind: electron barrier −0.28 eV, hole barrier 0.77 eV, dipole −0.07 eV and work of separation 0.92 J/m², with a bare work function of 3.61 eV for NdMg₂ and Mg–Se nearest across (its joined cell's furthest atom, of Sn, moved 0.50 Å; less sure, for charge in r²SCAN's own bands and a negative barrier)", "another pair of endings ties with the first, in this ranking or in the potential's alone, so its values could have come first"], "bonding": "shortest distance across 3.03 Å (Nd–Se, the film's atom first); contacts within 1.17 times their covalent radii and 0.7 Å of both atoms' shortest: Nd–Se 5.6 per nm² at 3.03–3.04 Å, Nd–Sn 5.6 per nm² at 3.11–3.12 Å, Mg–Sn 5.6 per nm² at 3.19–3.21 Å", "structure": {"cell_A": [[4.228, 4.255, 0.0], [-4.228, 4.255, 0.0], [0.0, 0.0, 48.0]], "symbols": "Sn Se Se Sn Sn Se Se Sn Sn Se Se Sn Sn Se Se Sn Sn Se Se Sn Sn Se Se Sn Sn Se Se Sn Sn Se Se Sn Mg Mg Nd Mg Mg Nd Mg Mg Nd Mg Mg Nd Mg Mg Nd Mg Mg Nd", "substrate_atoms": 32, "positions_from_the_learned_potential_A": [[-3.31, 4.09, 6.59], [-1.04, 6.31, 6.84], [-3.16, 4.18, 9.29], [-1.21, 6.19, 9.54], [1.06, 2.13, 12.53], [-1.06, 4.26, 12.77], [1.06, 2.13, 15.23], [-1.06, 4.26, 15.48], [-3.17, 4.26, 18.4], [-1.06, 6.38, 18.64], [-3.17, 4.26, 21.1], [-1.06, 6.38, 21.35], [1.27, 2.5, 24.14], [3.27, 4.4, 24.61], [1.25, 2.21, 27.03], [-0.92, 4.66, 27.29], [0.92, 4.09, 6.59], [-1.04, 2.06, 6.84], [1.07, 4.18, 9.29], [-1.21, 1.94, 9.54], [1.06, 6.38, 12.53], [3.17, 4.26, 12.77], [1.06, 6.38, 15.23], [3.17, 4.26, 15.48], [1.06, 4.26, 18.4], [-1.06, 2.13, 18.64], [1.06, 4.26, 21.1], [-1.06, 2.13, 21.35], [1.45, 6.59, 24.2], [-0.89, 4.37, 24.59], [1.12, 6.53, 27.07], [3.24, 4.07, 27.33], [-1.94, 3.4, 41.4], [0.18, 1.28, 41.41], [1.23, 4.47, 40.37], [-1.93, 5.54, 39.28], [0.17, 7.65, 39.28], [-0.89, 2.34, 38.28], [2.28, 3.4, 37.09], [0.18, 5.53, 37.09], [-3.0, 4.47, 35.98], [2.29, 5.53, 34.88], [0.18, 3.4, 34.88], [-0.91, 6.62, 33.7], [-1.92, 3.37, 32.67], [0.21, 1.25, 32.67], [1.32, 4.38, 31.73], [-1.84, 5.45, 30.45], [0.19, 7.62, 30.46], [-0.89, 2.26, 29.37]], "relaxed_positions_A": [[-3.31, 4.09, 6.59], [-1.04, 6.31, 6.84], [-3.16, 4.18, 9.29], [-1.21, 6.19, 9.54], [1.06, 2.13, 12.53], [-1.06, 4.26, 12.77], [1.06, 2.13, 15.23], [-1.06, 4.26, 15.48], [-3.17, 4.26, 18.4], [-1.06, 6.38, 18.64], [-3.17, 4.26, 21.1], [-1.06, 6.38, 21.35], [1.22, 2.51, 24.22], [3.27, 4.36, 24.65], [1.22, 2.23, 27.1], [-0.91, 4.72, 27.38], [0.92, 4.09, 6.59], [-1.04, 2.06, 6.84], [1.07, 4.18, 9.29], [-1.21, 1.94, 9.54], [1.06, 6.38, 12.53], [3.17, 4.26, 12.77], [1.06, 6.38, 15.23], [3.17, 4.26, 15.48], [1.06, 4.26, 18.4], [-1.06, 2.13, 18.64], [1.06, 4.26, 21.1], [-1.06, 2.13, 21.35], [1.49, 6.6, 24.3], [-0.89, 4.39, 24.64], [1.16, 6.51, 27.16], [3.26, 4.02, 27.41], [-1.93, 3.33, 41.27], [0.19, 1.21, 41.27], [1.24, 4.4, 40.24], [-1.92, 5.46, 39.15], [0.17, 7.58, 39.15], [-0.88, 2.27, 38.14], [2.29, 3.33, 36.95], [0.19, 5.46, 36.96], [-2.99, 4.4, 35.84], [2.3, 5.46, 34.74], [0.18, 3.33, 34.74], [-0.88, 6.52, 33.57], [-1.93, 3.32, 32.52], [0.19, 1.21, 32.52], [1.25, 4.38, 31.64], [-1.9, 5.44, 30.33], [0.15, 7.58, 30.33], [-0.89, 2.25, 29.28]], "largest_force_eV_per_A": 0.057}, "notes_on_the_results": {"warnings": ["The Fermi level has reached r²SCAN's own conduction band, whose carriers hold it back, so the barriers are less sure. The edges are read just behind the relaxed atoms.", "A negative barrier's size isn't reliable, since the edges were corrected after the charge had settled, and the k-mesh misses the band's extremum. It means that there is little or no barrier, and that the other is about the gap."]}, "run_times": ["structure search with the learned potential PET-MAD and D3 (50 atoms): 118 s on 16 vCPUs (AMD EPYC).", "r²SCAN+rVV10 potentials and edges of a bulk crystal in our DFT code (4 atoms): 6 s on 16 vCPUs (AMD EPYC).", "HSE06 band edges of a bulk crystal in our DFT code (4 atoms): 9 s on 16 vCPUs (AMD EPYC).", "r²SCAN+rVV10 relaxation of a slab in our DFT code, 7 runs (18 to 50 atoms): 26 to 275 s each on 16 vCPUs (AMD EPYC).", "r²SCAN+rVV10 single point of a slab in our DFT code, 7 runs (18 to 50 atoms): 15 to 160 s each on 16 vCPUs (AMD EPYC, Intel Xeon)."]}